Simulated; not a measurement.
{"material": "P-1 In₄Sn₃O₁₂(001) on Cmce LaOS(111)", "family": "junctions of semiconductors and insulators", "design": {"substrate": "LaOS", "film": "In4Sn3O12", "fit": 1}, "method": "One abrupt interface between two stoichiometric slabs in vacuum, at 0 K, with the film strained to the substrate. Indices are on the axes of each space group's standard setting. Each crystal was relaxed beforehand in r²SCAN+rVV10 in VASP. The learned potential PET-MAD ranked its faces and endings, and with D3 chose the arrangement, and but for magnetic metals and some other magnets set the film's thinning and inner displacements and each slab's far face, which DFT holds as they are. r²SCAN+rVV10 in our DFT code (PAW, 480 eV, dipole correction) relaxed up to 6 Å on each side of the interface, and the same atoms of each slab alone, for up to three pairs of endings. The values are those of the pair with the highest work of separation less the cost of its two cuts, which is the potential's less what the bare slabs gain in DFT. Band edges are those of the unstrained bulk crystals in HSE06, plus any spin–orbit shift from r²SCAN in VASP, lined up by the atoms' potentials in each slab's middle, and followed to the interface along any field there.", "check_against_measurements": {"summary": "The valence offsets were compared with published measurements on 103 pairs, whatever face was measured, and the conduction offsets on 40, many of them derived from measured gaps. They were 0.91 and 0.93 eV off (root mean square). Half of the valence offsets were within 0.38 eV, but 19 missed by over 1 eV, and the worst by 3.9 eV. Sorted afterwards, those with a face that is said to be made neutral by a partly filled plane, or with a warning of a field, did no better than predicting no change, and those with a gap of over 6 eV were about 1.2 eV off. The work and the dipole are unchecked. About a fifth of the library was added after this comparison: most of its magnets, ordered alloys and semimetals, every crystal of over 24 atoms, and those with Pr, Nd or a noble gas.", "properties": {"valence offset": {"bar": "missed, with a mean error in a change of 0.92 eV, against a bar of 0.35 and 1.76 for predicting no change", "least_change_taken_as_resolved": "0.95 eV"}, "conduction offset": {"bar": "missed, with a mean error in a change of 0.70 eV, against a bar of 0.35 and 1.42 for predicting no change", "least_change_taken_as_resolved": "0.95 eV"}}}, "known_limit": "Our DFT code often warns that a k-mesh, which is shifted off Γ, lacks the crystal's symmetry. For 107 bulk crystals with that warning, the HSE06 gaps were within 0.1 eV of VASP's. Its effect on the slabs is untested.", "warnings": ["Only those faces of In₄Sn₃O₁₂ that have small cells were tried, so it may have one of lower energy.", "In₄Sn₃O₁₂ is an ordered cell, which stands for a crystal whose mixed atoms are usually disordered.", "Nothing tests how far the two crystals would react in time, or whether this interface could be grown. Other faces, endings or oxygen contents can give very different values."], "caution": "Some of these results are doubtful; see the notes after them.", "substrate": {"formula": "LaOS", "space_group": "Cmce", "lattice_lengths_A": [13.189, 5.927, 5.923], "face": "(111)", "cells_in_the_ending": 1, "outer_planes_before_relaxing": "La₂, O₂S at 0.4 Å, S₂ at 1.4 Å, O₂S at 2.4 Å", "on_the_relaxed_bare_face": "each element's outermost atom lies at a depth of 0.0 Å for S, 0.6 Å for La and 0.8 Å for O", "hse06_gap_eV": 2.51, "r2scan_rvv10_gap_without_spin_orbit_coupling_eV": 1.82, "spin_orbit_coupling_included": true, "bare_ionisation_energy_eV": 3.67, "bare_electron_affinity_eV": 1.16}, "film": {"formula": "In4Sn3O12", "space_group": "P-1", "lattice_lengths_A": [6.178, 6.266, 12.492], "face": "(001)", "cells_in_the_ending": 1, "outer_planes_before_relaxing": "InO₂, SnO at 0.7 Å, O at 1.5 Å, InO at 1.9 Å", "on_the_relaxed_bare_face": "each element's outermost atom lies at a depth of 0.0 Å for O, 0.4 Å for In and 1.2 Å for Sn", "note": "The lattice lengths are the unstrained crystal's, and the bare levels the strained film's.", "hse06_gap_eV": 2.78, "r2scan_rvv10_gap_without_spin_orbit_coupling_eV": 1.78, "spin_orbit_coupling_included": true, "bare_ionisation_energy_eV": 8.36, "bare_electron_affinity_eV": 5.58}, "fit": "3 cells of In₄Sn₃O₁₂(001) on 2 of LaOS(111), with [110] along [01-1], in 116.0 Å² and 348 atoms; the film is strained by +4.1% and −2.8% in the plane and +0.0% along its normal", "values": {"valence_offset_eV": -2.64, "conduction_offset_eV": -2.37, "work_of_separation_J_per_m2": 1.17, "shortest_distance_across_A": 2.13, "interface_dipole_eV": 2.05, "alignment": "staggered (type II), with the lower conduction edge in In₄Sn₃O₁₂ and the higher valence edge in LaOS"}, "standard_errors": {"work_of_separation_J_per_m2": 0.01, "valence_offset_eV": 0.21, "conduction_offset_eV": 0.21, "interface_dipole_eV": 0.23}, "definitions": {"valence_offset_eV": "The film's valence edge less the substrate's.", "conduction_offset_eV": "The film's conduction edge less the substrate's.", "work_of_separation_J_per_m2": "The energy to part the interface into two relaxed slabs, with the film still strained.", "shortest_distance_across_A": "The shortest distance between an atom of the substrate and one of the film.", "interface_dipole_eV": "How far joining raises the film's levels against the substrate's, from where a common vacuum level puts them.", "standard_errors": "Rough allowances for tied endings, a field in a slab, charge in r²SCAN's bands or a semimetal's gap on the k-mesh. They aren't statistical, and leave out the method's own error."}, "search": ["the learned potential PET-MAD, with D3's dispersion, relaxed 96 placings of 3 pairs of endings, and has a work of separation of 1.28 J/m² for this one", "LaOS ends, before relaxing and in one cell of its face, in La₂, O₂S at 0.4 Å, S₂ at 1.4 Å, O₂S at 2.4 Å", "In₄Sn₃O₁₂ ends, before relaxing and in one cell of its face, in InO₂, SnO at 0.7 Å, O at 1.5 Å, InO at 1.9 Å"], "other_endings": ["in the same DFT with In₄Sn₃O₁₂ ending in InO, O at 0.5 Å, SnO at 1.3 Å, InO₂ at 1.9 Å (the cut goes through a plane of InO₂, and leaves it partly filled, with InO), which ranks 0.03 J/m² behind: valence offset −2.76 eV, conduction offset −2.49 eV, dipole +2.27 eV and work of separation 1.15 J/m², with a bare ionisation energy of 8.70 eV for In₄Sn₃O₁₂ and In–O nearest across (its joined cell's furthest atom, of La, moved 1.01 Å; less sure, for a field in a slab and charge in r²SCAN's own bands)", "in the same DFT with In₄Sn₃O₁₂ ending in SnO₂, InO at 0.6 Å, O at 1.4 Å, InO at 1.9 Å, which ranks 0.04 J/m² behind: valence offset −2.59 eV, conduction offset −2.32 eV, dipole +2.01 eV and work of separation 1.05 J/m², with a bare ionisation energy of 8.27 eV for In₄Sn₃O₁₂ and Sn–O nearest across (its joined cell's furthest atom, of O, moved 1.13 Å; less sure, for a field in a slab and charge in r²SCAN's own bands)", "another pair of endings ties with the first, in this ranking or in the potential's alone, so its values could have come first"], "bonding": "shortest distance across 2.13 Å (In–O, the film's atom first); contacts within 1.17 times their covalent radii and 0.7 Å of both atoms' shortest: In–O 1.7 per nm² at 2.13–2.15 Å, O–La 7.8 per nm² at 2.42–2.79 Å, In–S 1.7 per nm² at 2.67–2.74 Å, Sn–S 0.9 per nm² at 2.71 Å", "structure": {"cell_A": [[-2.43, 8.019, 0.0], [-12.03, -8.019, 0.0], [0.0, 0.0, 57.6]], "symbols": "La La O S O S S O S O La La La La O S O S S O S O La La La La O S O S S O S O La La La La O S O S S O S O La La La La O S O S S O S O La La La La O S O S S O S O La La La La O S O S S O S O La La La La O S O S S O S O La La La La O S O S S O S O La La La La O S O S S O S O La La O O In Sn O O In O O Sn O O In O In O Sn O O O O Sn O In O In O O Sn O O In O O Sn In O O O O In Sn O O In O O Sn O O In O In O Sn O O O O Sn O In O In O O Sn O O In O O Sn In O O O O In Sn O O In O O Sn O O In O In O Sn O O O O Sn O In O In O O Sn O O In O O Sn In O O O O In Sn O O In O O Sn O O In O In O Sn O O O O Sn O In O In O O Sn O O In O O Sn In O O O O In Sn O O In O O Sn O O In O In O Sn O O O O Sn O In O In O O Sn O O In O O Sn In O O O O In Sn O O In O O Sn O O In O In O Sn O O O O Sn O In O In O O Sn O O In O O Sn In O O", "substrate_atoms": 120, "positions_from_the_learned_potential_A": [[-2.93, 5.78, 7.46], [-1.7, 1.61, 7.47], [-2.11, -0.62, 7.69], [-6.19, 0.34, 6.88], [-3.13, 3.44, 7.63], [-6.91, 3.4, 8.61], [-5.09, -2.61, 8.62], [-3.67, 5.48, 9.59], [-6.11, 0.36, 8.98], [-2.48, 1.43, 9.63], [-4.11, 3.15, 9.79], [-2.93, -0.89, 9.88], [-0.76, 1.98, 11.2], [-1.96, 5.97, 11.21], [-2.46, 3.67, 11.5], [-6.37, 4.64, 11.51], [-1.2, -0.37, 11.55], [-4.56, -0.27, 12.51], [-5.16, 1.73, 12.51], [-1.26, 1.84, 13.49], [-5.77, 4.83, 13.51], [-2.45, 5.81, 13.53], [-1.71, -0.51, 13.86], [-2.92, 3.5, 13.86], [-5.58, -1.68, 15.15], [-6.79, 2.33, 15.15], [-0.04, 0.02, 15.48], [-3.95, 1.0, 15.51], [-1.23, 3.99, 15.53], [-4.56, 4.1, 16.5], [-5.16, 6.1, 16.5], [-6.06, -1.8, 17.48], [-3.34, 1.19, 17.5], [-7.25, 2.17, 17.52], [-1.71, 3.87, 17.86], [-0.49, -0.14, 17.86], [-5.58, 2.69, 19.14], [-4.37, -1.32, 19.14], [-7.27, 4.39, 19.48], [-3.95, 5.38, 19.5], [-6.03, 0.34, 19.52], [-2.13, 0.46, 20.49], [-2.73, 2.46, 20.5], [-6.05, 2.61, 21.5], [-3.44, 5.57, 21.55], [-4.8, -1.41, 21.54], [-6.45, 0.27, 21.89], [-7.75, 4.28, 21.82], [-3.32, -0.97, 23.5], [-4.55, 3.19, 23.42], [-4.85, 0.85, 23.59], [-0.75, 1.76, 24.17], [-6.26, 4.79, 23.51], [-2.09, 4.84, 24.76], [-2.85, 6.79, 24.46], [-4.2, -1.34, 25.64], [-0.78, 2.17, 26.23], [-5.55, 3.0, 25.46], [-7.37, 4.41, 25.79], [-5.78, 0.79, 25.93], [-7.73, -2.24, 7.46], [-8.93, 1.61, 7.47], [-9.34, -0.62, 7.69], [-13.42, 0.34, 6.88], [-7.93, -4.58, 7.63], [-11.71, -4.62, 8.61], [-12.32, -2.61, 8.62], [-8.47, -2.54, 9.59], [-13.34, 0.36, 8.98], [-9.71, 1.43, 9.63], [-8.91, -4.86, 9.79], [-10.16, -0.89, 9.88], [-7.99, 1.98, 11.2], [-6.76, -2.05, 11.21], [-7.26, -4.35, 11.5], [-11.17, -3.38, 11.51], [-8.43, -0.37, 11.55], [-11.79, -0.27, 12.51], [-9.96, -6.29, 12.51], [-8.49, 1.84, 13.49], [-10.57, -3.19, 13.51], [-7.25, -2.21, 13.53], [-8.94, -0.51, 13.86], [-7.72, -4.52, 13.86], [-12.81, -1.68, 15.15], [-11.6, -5.69, 15.15], [-7.27, 0.02, 15.48], [-11.18, 1.0, 15.51], [-8.46, 3.99, 15.53], [-9.36, -3.92, 16.5], [-9.96, -1.91, 16.5], [-13.29, -1.8, 17.48], [-10.57, 1.19, 17.5], [-12.05, -5.85, 17.52], [-6.51, -4.15, 17.86], [-7.72, -0.14, 17.86], [-10.38, -5.32, 19.14], [-11.6, -1.32, 19.14], [-12.07, -3.63, 19.48], [-8.75, -2.64, 19.5], [-13.26, 0.34, 19.52], [-9.36, 0.46, 20.49], [-9.96, 2.46, 20.5], [-10.96, -5.51, 21.4], [-8.08, -2.51, 21.47], [-12.11, -1.57, 21.44], [-13.79, 0.13, 21.81], [-12.55, -3.83, 21.88], [-10.29, -1.01, 22.99], [-9.19, -5.08, 23.05], [-12.04, 0.64, 23.23], [-8.8, 1.75, 23.47], [-10.79, -3.38, 23.4], [-7.22, -3.14, 24.17], [-7.63, -1.1, 24.35], [-10.91, -1.17, 25.12], [-8.66, 1.58, 25.54], [-9.51, -5.34, 25.4], [-10.99, -3.36, 25.77], [-12.6, 0.25, 25.51], [-4.98, 4.35, 50.72], [-4.96, 1.33, 50.48], [-3.37, 5.41, 50.34], [-3.55, 0.27, 49.53], [-4.74, -1.32, 49.93], [-1.72, -0.52, 49.4], [-11.73, -7.53, 49.11], [-3.39, 2.03, 48.53], [-3.48, 4.86, 48.25], [-5.24, -1.91, 48.02], [-6.22, 4.72, 47.67], [-3.8, -0.47, 47.54], [-4.3, 6.54, 47.27], [-2.43, 7.58, 47.06], [-3.94, 1.26, 46.2], [-5.79, -2.39, 46.08], [-0.49, 1.27, 45.73], [-4.49, 5.25, 45.62], [-2.15, 0.14, 45.54], [-4.67, -0.1, 44.63], [-4.76, 2.81, 44.55], [-6.33, -1.22, 44.46], [-6.6, 5.07, 44.03], [-2.89, -1.18, 43.93], [-3.62, 5.85, 43.18], [-4.86, 1.5, 42.87], [-2.95, 0.49, 42.62], [-6.21, -2.05, 42.54], [-1.56, 1.87, 42.1], [-12.05, -7.49, 41.72], [-3.45, -2.01, 41.47], [-3.96, 4.87, 41.29], [-5.18, 0.47, 40.98], [-2.21, 1.27, 40.2], [-3.51, -0.38, 40.15], [-2.49, 7.74, 39.67], [-4.2, 6.59, 39.48], [-7.27, -1.53, 39.5], [-4.27, 1.05, 38.59], [-4.13, -1.72, 38.61], [-5.84, -2.87, 38.41], [-4.82, 5.25, 37.93], [-0.5, 0.92, 37.88], [-6.35, -0.94, 37.11], [-4.37, -0.0, 36.79], [-2.45, -1.13, 36.62], [-2.68, 1.67, 36.36], [-1.14, 0.33, 35.99], [-5.32, 1.58, 35.55], [-5.38, 4.39, 35.47], [-6.67, -1.98, 35.22], [-4.72, -0.98, 34.91], [-3.01, -1.96, 34.15], [-1.73, -0.2, 34.06], [-5.21, 0.75, 33.63], [-3.57, 2.06, 33.54], [-3.66, 4.97, 33.46], [-6.19, 4.71, 32.54], [-3.81, -0.35, 32.52], [-2.18, 0.98, 32.38], [-2.53, 7.27, 31.95], [-4.38, 3.58, 31.94], [-5.91, -2.77, 31.07], [-4.07, -1.7, 31.0], [-4.61, 5.36, 30.53], [-2.15, 0.22, 30.39], [-3.15, 6.83, 30.03], [-4.92, -0.28, 29.76], [-13.83, 0.13, 29.32], [-2.91, 1.82, 29.01], [-6.67, 4.96, 28.37], [-3.91, 6.24, 28.13], [-4.78, 4.46, 28.66], [-4.3, -1.03, 27.81], [-6.41, -1.37, 27.36], [-3.8, 0.88, 27.42], [-11.38, -6.34, 50.72], [-13.79, -1.35, 50.48], [-9.77, -5.28, 50.34], [-12.38, -2.4, 49.53], [-1.54, 4.02, 49.93], [-10.55, -3.19, 49.4], [-8.53, -2.19, 49.11], [-12.22, -0.64, 48.53], [-9.88, -5.83, 48.25], [-2.04, 3.44, 48.02], [-12.62, -5.97, 47.67], [-12.63, -3.14, 47.54], [-10.7, -4.15, 47.27], [-8.83, -3.12, 47.06], [-12.77, -1.41, 46.2], [-2.59, 2.96, 46.08], [-9.32, -1.4, 45.73], [-10.89, -5.44, 45.62], [-10.98, -2.54, 45.54], [-13.5, -2.77, 44.63], [-13.59, 0.14, 44.55], [-3.13, 4.12, 44.46], [-0.97, 2.4, 44.03], [-11.72, -3.86, 43.93], [-10.02, -4.85, 43.18], [-13.69, -1.17, 42.87], [-11.78, -2.19, 42.62], [-3.01, 3.29, 42.54], [-10.39, -0.81, 42.1], [-8.85, -2.15, 41.72], [-12.28, -4.68, 41.47], [-10.36, -5.82, 41.29], [-1.98, 5.81, 40.98], [-11.04, -1.4, 40.2], [-12.34, -3.05, 40.15], [-8.89, -2.95, 39.67], [-10.6, -4.1, 39.48], [-4.07, 3.82, 39.5], [-13.1, -1.62, 38.59], [-12.96, -4.39, 38.61], [-2.64, 2.48, 38.41], [-11.22, -5.45, 37.93], [-9.33, -1.75, 37.88], [-3.15, 4.4, 37.11], [-13.2, -2.67, 36.79], [-11.28, -3.81, 36.62], [-11.51, -1.0, 36.36], [-9.97, -2.34, 35.99], [-2.12, 6.93, 35.55], [-11.78, -6.3, 35.47], [-3.47, 3.37, 35.22], [-1.52, 4.37, 34.91], [-11.84, -4.64, 34.15], [-10.56, -2.87, 34.06], [-2.01, 6.1, 33.63], [-12.4, -0.61, 33.54], [-10.06, -5.72, 33.46], [-12.54, -5.92, 32.48], [-12.69, -3.02, 32.46], [-11.04, -1.73, 32.38], [-8.91, -3.44, 31.94], [-10.77, -7.05, 31.91], [-2.66, 2.72, 31.07], [-12.82, -4.22, 30.75], [-10.81, -5.39, 30.45], [-11.01, -2.58, 30.4], [-9.46, -3.89, 30.01], [-1.74, 5.42, 29.65], [-8.08, -2.53, 29.43], [-11.82, -0.93, 29.06], [-0.97, 2.78, 28.84], [-10.13, -4.3, 28.04], [-11.21, -6.06, 28.48], [-2.03, 5.07, 27.49], [-3.36, 3.55, 27.68], [-12.35, -1.89, 27.27], [-8.18, -1.0, 50.72], [-8.16, -4.02, 50.48], [-6.57, 0.07, 50.34], [-9.18, 2.94, 49.53], [-10.37, 1.35, 49.93], [-7.35, 2.16, 49.4], [-5.33, 3.16, 49.11], [-6.59, -3.32, 48.53], [-6.68, -0.48, 48.25], [-10.87, 0.76, 48.02], [-9.42, -0.63, 47.67], [-9.43, 2.2, 47.54], [-7.5, 1.19, 47.27], [-5.63, 2.23, 47.06], [-7.14, -4.09, 46.2], [-11.42, 0.29, 46.08], [-6.12, 3.94, 45.73], [-7.69, -0.09, 45.62], [-7.78, 2.81, 45.54], [-10.3, 2.58, 44.63], [-7.96, -2.54, 44.55], [-11.96, 1.45, 44.46], [-9.8, -0.28, 44.03], [-8.52, 1.49, 43.93], [-6.82, 0.5, 43.18], [-8.06, -3.84, 42.87], [-8.58, 3.16, 42.62], [-11.84, 0.62, 42.54], [-7.19, 4.54, 42.1], [-5.65, 3.2, 41.72], [-9.08, 0.66, 41.47], [-7.16, -0.48, 41.29], [-8.38, -4.88, 40.98], [-7.84, 3.95, 40.2], [-9.14, 2.3, 40.15], [-5.69, 2.39, 39.67], [-7.4, 1.24, 39.48], [-10.47, -6.88, 39.5], [-7.47, -4.29, 38.59], [-9.76, 0.96, 38.61], [-11.48, -0.19, 38.41], [-8.02, -0.1, 37.93], [-6.13, 3.6, 37.88], [-9.55, -6.29, 37.11], [-10.0, 2.67, 36.79], [-8.08, 1.54, 36.62], [-5.88, -3.67, 36.36], [-6.77, 3.0, 35.99], [-8.52, -3.77, 35.55], [-8.58, -0.96, 35.47], [-12.3, 0.69, 35.22], [-10.35, 1.7, 34.91], [-8.64, 0.71, 34.15], [-7.36, 2.47, 34.06], [-8.41, -4.6, 33.63], [-6.77, -3.28, 33.54], [-6.86, -0.38, 33.46], [-9.39, -0.59, 32.48], [-9.52, 2.28, 32.43], [-7.86, 3.56, 32.41], [-5.7, 1.84, 31.99], [-7.6, -1.72, 31.91], [-11.55, -0.01, 31.01], [-9.65, 1.02, 30.68], [-7.66, -0.07, 30.52], [-7.72, 2.73, 30.51], [-6.23, 1.33, 30.06], [-7.99, -5.29, 29.59], [-4.88, 2.75, 29.67], [-6.3, -3.86, 29.25], [-9.77, -0.17, 28.78], [-7.02, 1.14, 28.2], [-7.88, -0.72, 28.5], [-8.28, -5.43, 27.16], [-12.01, 1.01, 27.73], [-6.64, -4.26, 27.32]], "relaxed_positions_A": [[-2.93, 5.78, 7.46], [-1.7, 1.61, 7.47], [-2.11, -0.62, 7.69], [-6.19, 0.34, 6.88], [-3.13, 3.44, 7.63], [-6.91, 3.4, 8.61], [-5.09, -2.61, 8.62], [-3.67, 5.48, 9.59], [-6.11, 0.36, 8.98], [-2.48, 1.43, 9.63], [-4.11, 3.15, 9.79], [-2.93, -0.89, 9.88], [-0.76, 1.98, 11.2], [-1.96, 5.97, 11.21], [-2.46, 3.67, 11.5], [-6.37, 4.64, 11.51], [-1.2, -0.37, 11.55], [-4.56, -0.27, 12.51], [-5.16, 1.73, 12.51], [-1.26, 1.84, 13.49], [-5.77, 4.83, 13.51], [-2.45, 5.81, 13.53], [-1.71, -0.51, 13.86], [-2.92, 3.5, 13.86], [-5.58, -1.68, 15.15], [-6.79, 2.33, 15.15], [-0.04, 0.02, 15.48], [-3.95, 1.0, 15.51], [-1.23, 3.99, 15.53], [-4.56, 4.1, 16.5], [-5.16, 6.1, 16.5], [-6.06, -1.8, 17.48], [-3.34, 1.19, 17.5], [-7.25, 2.17, 17.52], [-1.71, 3.87, 17.86], [-0.49, -0.14, 17.86], [-5.58, 2.69, 19.14], [-4.37, -1.32, 19.14], [-7.27, 4.39, 19.48], [-3.95, 5.38, 19.5], [-6.03, 0.34, 19.52], [-2.13, 0.46, 20.49], [-2.73, 2.46, 20.5], [-6.06, 2.61, 21.52], [-3.46, 5.57, 21.55], [-4.81, -1.41, 21.56], [-6.47, 0.26, 21.86], [-7.77, 4.28, 21.81], [-3.32, -0.98, 23.44], [-4.57, 3.18, 23.37], [-4.84, 0.84, 23.59], [-0.74, 1.74, 24.23], [-6.27, 4.78, 23.54], [-2.11, 4.78, 24.8], [-2.82, 6.77, 24.48], [-4.17, -1.33, 25.68], [-0.81, 2.1, 26.3], [-5.55, 3.0, 25.5], [-7.33, 4.42, 25.78], [-5.76, 0.78, 25.9], [-7.73, -2.24, 7.46], [-8.93, 1.61, 7.47], [-9.34, -0.62, 7.69], [-13.42, 0.34, 6.88], [-7.93, -4.58, 7.63], [-11.71, -4.62, 8.61], [-12.32, -2.61, 8.62], [-8.47, -2.54, 9.59], [-13.34, 0.36, 8.98], [-9.71, 1.43, 9.63], [-8.91, -4.86, 9.79], [-10.16, -0.89, 9.88], [-7.99, 1.98, 11.2], [-6.76, -2.05, 11.21], [-7.26, -4.35, 11.5], [-11.17, -3.38, 11.51], [-8.43, -0.37, 11.55], [-11.79, -0.27, 12.51], [-9.96, -6.29, 12.51], [-8.49, 1.84, 13.49], [-10.57, -3.19, 13.51], [-7.25, -2.21, 13.53], [-8.94, -0.51, 13.86], [-7.72, -4.52, 13.86], [-12.81, -1.68, 15.15], [-11.6, -5.69, 15.15], [-7.27, 0.02, 15.48], [-11.18, 1.0, 15.51], [-8.46, 3.99, 15.53], [-9.36, -3.92, 16.5], [-9.96, -1.91, 16.5], [-13.29, -1.8, 17.48], [-10.57, 1.19, 17.5], [-12.05, -5.85, 17.52], [-6.51, -4.15, 17.86], [-7.72, -0.14, 17.86], [-10.38, -5.32, 19.14], [-11.6, -1.32, 19.14], [-12.07, -3.63, 19.48], [-8.75, -2.64, 19.5], [-13.26, 0.34, 19.52], [-9.36, 0.46, 20.49], [-9.96, 2.46, 20.5], [-10.96, -5.51, 21.42], [-8.1, -2.51, 21.46], [-12.11, -1.57, 21.45], [-13.79, 0.12, 21.8], [-12.57, -3.83, 21.85], [-10.31, -1.03, 22.99], [-9.22, -5.09, 23.04], [-12.04, 0.62, 23.28], [-8.8, 1.72, 23.57], [-10.81, -3.38, 23.42], [-7.24, -3.18, 24.2], [-7.59, -1.15, 24.33], [-10.87, -1.19, 25.16], [-8.65, 1.55, 25.64], [-9.53, -5.33, 25.44], [-11.04, -3.37, 25.76], [-12.57, 0.25, 25.53], [-4.97, 4.34, 50.73], [-4.95, 1.32, 50.49], [-3.36, 5.41, 50.34], [-3.54, 0.26, 49.54], [-4.73, -1.33, 49.94], [-1.71, -0.52, 49.41], [-11.72, -7.54, 49.12], [-3.38, 2.02, 48.54], [-3.47, 4.86, 48.26], [-5.24, -1.92, 48.03], [-6.21, 4.71, 47.68], [-3.79, -0.48, 47.55], [-4.29, 6.53, 47.28], [-2.42, 7.57, 47.07], [-3.93, 1.25, 46.21], [-5.78, -2.39, 46.09], [-0.48, 1.26, 45.74], [-4.48, 5.25, 45.63], [-2.14, 0.13, 45.55], [-4.66, -0.1, 44.63], [-4.75, 2.8, 44.55], [-6.32, -1.23, 44.47], [-6.59, 5.06, 44.03], [-2.88, -1.19, 43.94], [-3.61, 5.84, 43.19], [-4.85, 1.5, 42.88], [-2.94, 0.48, 42.63], [-6.2, -2.06, 42.54], [-1.55, 1.86, 42.11], [-12.04, -7.5, 41.73], [-3.44, -2.02, 41.48], [-3.95, 4.86, 41.3], [-5.17, 0.46, 40.98], [-2.2, 1.27, 40.21], [-3.5, -0.38, 40.16], [-2.48, 7.73, 39.68], [-4.2, 6.58, 39.49], [-7.26, -1.54, 39.51], [-4.26, 1.05, 38.6], [-4.12, -1.72, 38.61], [-5.84, -2.87, 38.42], [-4.81, 5.24, 37.94], [-0.49, 0.92, 37.89], [-6.34, -0.95, 37.12], [-4.37, -0.01, 36.8], [-2.45, -1.14, 36.63], [-2.67, 1.67, 36.37], [-1.13, 0.32, 35.99], [-5.31, 1.57, 35.56], [-5.37, 4.38, 35.48], [-6.66, -1.99, 35.22], [-4.71, -0.98, 34.91], [-3.0, -1.97, 34.16], [-1.72, -0.21, 34.07], [-5.2, 0.74, 33.64], [-3.56, 2.06, 33.55], [-3.65, 4.96, 33.47], [-6.19, 4.71, 32.57], [-3.8, -0.36, 32.54], [-2.17, 0.98, 32.38], [-2.53, 7.26, 31.97], [-4.38, 3.58, 31.93], [-5.9, -2.77, 31.1], [-4.07, -1.7, 31.0], [-4.6, 5.37, 30.55], [-2.14, 0.22, 30.42], [-3.14, 6.84, 30.04], [-4.91, -0.26, 29.78], [-13.82, 0.16, 29.39], [-2.89, 1.83, 29.03], [-6.67, 4.98, 28.43], [-3.94, 6.28, 28.15], [-4.79, 4.47, 28.67], [-4.26, -1.01, 27.81], [-6.38, -1.34, 27.4], [-3.83, 0.91, 27.46], [-11.37, -6.35, 50.73], [-13.78, -1.35, 50.49], [-9.76, -5.29, 50.34], [-12.37, -2.41, 49.54], [-1.53, 4.02, 49.94], [-10.54, -3.2, 49.41], [-8.52, -2.2, 49.12], [-12.21, -0.65, 48.54], [-9.88, -5.83, 48.26], [-2.03, 3.43, 48.03], [-12.61, -5.98, 47.68], [-12.62, -3.15, 47.55], [-10.69, -4.16, 47.28], [-8.82, -3.12, 47.07], [-12.76, -1.42, 46.21], [-2.58, 2.95, 46.09], [-9.31, -1.41, 45.74], [-10.88, -5.45, 45.63], [-10.97, -2.54, 45.55], [-13.49, -2.78, 44.63], [-13.58, 0.13, 44.55], [-3.12, 4.12, 44.47], [-0.96, 2.39, 44.03], [-11.71, -3.86, 43.94], [-10.01, -4.85, 43.19], [-13.68, -1.18, 42.88], [-11.77, -2.19, 42.63], [-3.0, 3.29, 42.54], [-10.38, -0.81, 42.11], [-8.84, -2.15, 41.73], [-12.27, -4.69, 41.48], [-10.35, -5.83, 41.3], [-1.97, 5.81, 40.98], [-11.03, -1.41, 40.21], [-12.33, -3.06, 40.16], [-8.88, -2.96, 39.68], [-10.6, -4.11, 39.49], [-4.06, 3.81, 39.51], [-13.09, -1.63, 38.6], [-12.95, -4.4, 38.61], [-2.64, 2.47, 38.42], [-11.21, -5.45, 37.94], [-9.32, -1.76, 37.89], [-3.14, 4.4, 37.12], [-13.2, -2.68, 36.8], [-11.28, -3.81, 36.63], [-11.5, -1.01, 36.37], [-9.96, -2.35, 35.99], [-2.11, 6.92, 35.56], [-11.77, -6.31, 35.48], [-3.46, 3.36, 35.22], [-1.51, 4.36, 34.91], [-11.83, -4.64, 34.16], [-10.55, -2.88, 34.07], [-2.0, 6.09, 33.64], [-12.39, -0.62, 33.55], [-10.05, -5.73, 33.47], [-12.53, -5.94, 32.52], [-12.68, -3.03, 32.47], [-11.03, -1.73, 32.37], [-8.91, -3.45, 31.96], [-10.77, -7.04, 31.87], [-2.64, 2.73, 31.11], [-12.82, -4.2, 30.73], [-10.79, -5.38, 30.45], [-11.01, -2.57, 30.42], [-9.45, -3.88, 30.01], [-1.75, 5.43, 29.64], [-8.07, -2.49, 29.48], [-11.81, -0.9, 29.05], [-0.96, 2.76, 28.9], [-10.12, -4.27, 28.06], [-11.21, -6.05, 28.46], [-2.08, 5.13, 27.44], [-3.34, 3.58, 27.73], [-12.39, -1.84, 27.27], [-8.17, -1.0, 50.73], [-8.15, -4.03, 50.49], [-6.56, 0.06, 50.34], [-9.17, 2.93, 49.54], [-10.36, 1.34, 49.94], [-7.34, 2.15, 49.41], [-5.32, 3.15, 49.12], [-6.58, -3.32, 48.54], [-6.68, -0.49, 48.26], [-10.86, 0.76, 48.03], [-9.41, -0.63, 47.68], [-9.42, 2.2, 47.55], [-7.49, 1.18, 47.28], [-5.62, 2.22, 47.07], [-7.13, -4.09, 46.21], [-11.41, 0.28, 46.09], [-6.11, 3.94, 45.74], [-7.68, -0.1, 45.63], [-7.77, 2.8, 45.55], [-10.29, 2.57, 44.63], [-7.95, -2.54, 44.55], [-11.95, 1.44, 44.47], [-9.79, -0.28, 44.03], [-8.51, 1.48, 43.94], [-6.81, 0.49, 43.19], [-8.05, -3.85, 42.88], [-8.57, 3.15, 42.63], [-11.83, 0.61, 42.54], [-7.18, 4.53, 42.11], [-5.64, 3.19, 41.73], [-9.07, 0.66, 41.48], [-7.15, -0.48, 41.3], [-8.38, -4.89, 40.98], [-7.83, 3.94, 40.21], [-9.13, 2.29, 40.16], [-5.68, 2.38, 39.68], [-7.4, 1.24, 39.49], [-10.46, -6.88, 39.51], [-7.46, -4.3, 38.6], [-9.75, 0.95, 38.61], [-11.47, -0.2, 38.42], [-8.01, -0.11, 37.94], [-6.12, 3.59, 37.89], [-9.54, -6.3, 37.12], [-10.0, 2.67, 36.8], [-8.08, 1.53, 36.63], [-5.87, -3.68, 36.37], [-6.76, 3.0, 35.99], [-8.51, -3.77, 35.56], [-8.57, -0.96, 35.48], [-12.29, 0.69, 35.22], [-10.34, 1.69, 34.91], [-8.63, 0.7, 34.16], [-7.35, 2.47, 34.07], [-8.4, -4.6, 33.64], [-6.76, -3.29, 33.55], [-6.85, -0.39, 33.47], [-9.38, -0.61, 32.52], [-9.51, 2.27, 32.45], [-7.85, 3.56, 32.41], [-5.7, 1.84, 32.01], [-7.61, -1.72, 31.89], [-11.53, -0.01, 31.03], [-9.64, 1.05, 30.67], [-7.66, -0.04, 30.54], [-7.69, 2.75, 30.52], [-6.21, 1.34, 30.08], [-7.96, -5.25, 29.62], [-4.87, 2.78, 29.72], [-6.28, -3.83, 29.26], [-9.76, -0.16, 28.8], [-7.02, 1.17, 28.23], [-7.87, -0.69, 28.5], [-8.26, -5.41, 27.14], [-11.98, 1.03, 27.79], [-6.66, -4.18, 27.33]], "largest_force_eV_per_A": 0.051}, "notes_on_the_results": {"warnings": ["The slab of In₄Sn₃O₁₂ carries a field, by which its levels are put 0.20 eV lower at the interface than in its middle. The values are less sure for that.", "In r²SCAN's narrower gaps the two crystals' bands overlap, so charge that passes between them may make the offsets too small."]}, "run_times": ["structure search with the learned potential PET-MAD and D3 (348 atoms): 3,202 s on 16 vCPUs (AMD EPYC).", "r²SCAN+rVV10 potentials and edges of a bulk crystal in our DFT code, 2 runs (12 to 38 atoms): 8 to 14 s each on 16 vCPUs (AMD EPYC).", "HSE06 band edges of a bulk crystal in our DFT code (12 atoms): 12 s on 16 vCPUs (AMD EPYC).", "HSE06 band edges of a bulk crystal in our DFT code (38 atoms): 17 s on 60 vCPUs (AMD EPYC).", "r²SCAN+rVV10 relaxation of a slab in our DFT code, 7 runs (120 to 348 atoms): 96 to 1,510 s each on 16 vCPUs (AMD EPYC, Intel Xeon).", "r²SCAN+rVV10 single point of a slab in our DFT code, 3 runs (348 atoms): 371 to 509 s each on 60 vCPUs (AMD EPYC, Intel Xeon).", "r²SCAN+rVV10 single point of a slab in our DFT code, 4 runs (120 to 228 atoms): 88 to 294 s each on 16 vCPUs (AMD EPYC, Intel Xeon)."]}